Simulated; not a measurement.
{"series": "Local modes of N_O–v_Al in rhombohedral LaAlO₃, by charge", "what_changes": "the charge", "about": "These values are gathered from the members' own records, and the series may have further members that aren't given here. A pair of members is compared in the methods that have both. The methods disagree on it if two put it in opposite orders, each by more than any stated margin, and it's otherwise too close to tell if one is within that margin. Signs are counted likewise. A percentage is null where the mean size is within the margin. Agreement between methods doesn't show that they're right.", "quantities": [{"quantity": "the harmonic wavenumber of the highest local vibrational mode of the defect's light atoms and their neighbours, in cm⁻¹", "methods_and_checks": ["Plane-wave PAW DFT in VASP, by finite displacements, in cells of 64 to 224 sites. Each method relaxes the defect itself, on one fixed lattice. A mode counts as local only outside the host's phonon bands, so a defect with none may still vibrate faster than one whose mode lies in a gap between them. Another method's value is for the mode that is highest in r²SCAN, though it may not be that method's own highest. It's r²SCAN's value times their ratio, which may be from a smaller cell or fewer k-points. A small v is a vacancy. For modes of heavier atoms, r²SCAN passed a check against 45 measured lines in semiconductors, with none in an oxide. It found no mode for one. Its harmonic values of the rest were 2.0% off on average and 9% at worst, and its changes between defects in one host were 8% off, with the right sign in 269 of the 270 that were over 3%. HSE06 was about 2% off, and PBEsol and RPBE 3 to 4% too low."], "members": [{"member": "+1", "note": "In r²SCAN it lies 44% above the host's phonon bands. The light atom with the largest share is N (56%), which is nearest to O at 1.34 Å and O at 1.38 Å.", "r²SCAN": 1102.0, "HSE06": 1181.0, "PBEsol": 1100.0, "RPBE": 1071.0}, {"member": "+2", "note": "In r²SCAN it lies 65% above the host's phonon bands. The light atom with the largest share is N (51%), which is nearest to O at 1.26 Å and O at 1.27 Å.", "r²SCAN": 1262.0, "HSE06": 1393.0, "PBEsol": 1229.0, "RPBE": 1201.0}], "agreement": {"margin": 10.0, "all methods": {"on_each_member's_sign": {"agree": 2, "disagree": 0}, "on_each_pair's_order": {"agree": 1, "disagree": 0}}, "HSE06 against r²SCAN": {"on_each_member's_sign": {"agree": 2, "disagree": 0}, "on_each_pair's_order": {"agree": 1, "disagree": 0}, "mean_difference": 105.0, "mean_absolute_difference_as_percent_of_the_mean_size": 8.9, "mean_absolute_difference_in_changes_between_members_as_percent_of_their_mean_size": 32.5}, "PBEsol against r²SCAN": {"on_each_member's_sign": {"agree": 2, "disagree": 0}, "on_each_pair's_order": {"agree": 1, "disagree": 0}, "mean_difference": -17.5, "mean_absolute_difference_as_percent_of_the_mean_size": 1.5, "mean_absolute_difference_in_changes_between_members_as_percent_of_their_mean_size": 19.4}, "RPBE against r²SCAN": {"on_each_member's_sign": {"agree": 2, "disagree": 0}, "on_each_pair's_order": {"agree": 1, "disagree": 0}, "mean_difference": -46.0, "mean_absolute_difference_as_percent_of_the_mean_size": 3.9, "mean_absolute_difference_in_changes_between_members_as_percent_of_their_mean_size": 18.8}}}]}